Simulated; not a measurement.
{"material": "P4/mbm YB₄(100) on Pnnm Bi₂O₂S(021)", "family": "metals on semiconductors and insulators", "design": {"substrate": "Bi2O2S", "film": "YB4", "fit": 1}, "method": "One abrupt interface between two stoichiometric slabs in vacuum, at 0 K, with the film strained to the substrate. Indices are on the axes of each space group's standard setting. Each crystal was relaxed beforehand in r²SCAN+rVV10 in VASP. The learned potential PET-MAD ranked its faces and endings, and with D3 chose the arrangement, and but for magnetic metals and some other magnets set the film's thinning and inner displacements and each slab's far face, which DFT holds as they are. r²SCAN+rVV10 in our DFT code (PAW, 480 eV, dipole correction) relaxed up to 6 Å on each side of the interface, and the same atoms of each slab alone, for up to three pairs of endings. The values are those of the pair with the highest work of separation less the cost of its two cuts, which is the potential's less what the bare slabs gain in DFT. Band edges are those of the unstrained bulk crystals in HSE06, plus any spin–orbit shift, lined up by the atoms' potentials in each slab's middle, and followed to the interface along any field there. The spin–orbit shifts of Bi₂O₂S are HSE06's own, on that build. They're how far the whole zone's edges move, against the mean potential, when the coupling is turned on.", "check_against_measurements": {"summary": "The barriers were compared with published measurements on 249 pairs, whatever face was measured and with a pair's two barriers related by its measured gap, and were 0.45 eV off for electrons and 0.53 for holes (root mean square), with the largest misses on wide gaps. Their differences between two substrates under one metal beat predicting none, though for electrons only narrowly without the gaps of over 5 eV, but those between two metals on one substrate didn't: they were 0.44 eV off against 0.38, though 70% of those measured at 0.2 eV or more had the right sign. The works were compared with those of 62 pairs, mostly from liquid drops on ceramics or glass and then raised by 28% (the median by which the solid metals' calculated surface energies exceed their liquids' measured surface tensions), and were 0.76 J/m² too high on average, most of all on nitrides, SiC and diamond, and their differences were worse than predicting none (1.04 against 0.54 J/m²). The dipole is unchecked. Where two metals' barriers were calculated to differ by 0.65 eV or more, the measured difference was typically a third of that, so a ranking of metals is the calculation's, and may not hold in real contacts. The 25 electron barriers that were calculated at 0.6 eV or less, with 1.5 eV or more for holes, were 0.5 eV too low on average. About a fifth of the library was added after this comparison: most of its magnets, ordered alloys and semimetals, every crystal of over 24 atoms, and those with Pr, Nd or a noble gas. Eleven electron barriers with those metals, seven of them Cr's, were then 0.77 eV off, or 0.43 without Cr on BN, which was 2.2 eV too low. Three more were stopped unfinished.", "properties": {"electron barrier": {"bar": "missed, with an error in a change of substrate of 0.63 eV, against a bar of 0.40 and 1.31 for predicting no change", "least_change_taken_as_resolved": "0.65 eV"}, "hole barrier": {"bar": "missed, with an error in a change of substrate of 0.80 eV, against a bar of 0.40 and 1.71 for predicting no change", "least_change_taken_as_resolved": "0.8 eV"}}, "failed": {"a barrier's change between two metals on one substrate": "an error of 0.44 eV, against a bar of 0.40 and 0.38 for predicting no change", "work of separation": "an error in a change of 1.04 J/m², against a bar of 0.45 and 0.54 for predicting no change"}}, "known_limit": "Against measurements of liquid metals on crystals with a gap, this method's works of separation did worse than predicting no change. They are those of ideal, clean faces, and can be many times the measured ones, above all on diamond, SiC and nitrides.", "warnings": ["Nothing tests how far the two crystals would react in time, or whether this interface could be grown. Other faces, endings or oxygen contents can give very different values."], "caution": "Some of these results are doubtful; see the notes after them.", "substrate": {"formula": "Bi2O2S", "space_group": "Pnnm", "lattice_lengths_A": [3.871, 11.922, 3.836], "face": "(021)", "cells_in_the_ending": 1, "outer_planes_before_relaxing": "Bi, O₂S at 0.7 Å, Bi₂ at 1.5 Å, O₂S at 2.3 Å (the cut goes through a plane of Bi₂, and leaves it partly filled, with Bi)", "on_the_relaxed_bare_face": "each element's outermost atom lies at a depth of 0.0 Å for Bi, 0.4 Å for O and 0.6 Å for S", "hse06_gap_eV": 1.23, "r2scan_rvv10_gap_without_spin_orbit_coupling_eV": 1.17, "spin_orbit_coupling_included": true, "bare_ionisation_energy_eV": 5.45, "bare_electron_affinity_eV": 4.22}, "film": {"formula": "YB4", "space_group": "P4/mbm", "lattice_lengths_A": [7.096, 7.096, 4.013], "face": "(100)", "cells_in_the_ending": 1, "outer_planes_before_relaxing": "YB, B at 0.7 Å, B₃ at 1.2 Å, B at 1.6 Å", "on_the_relaxed_bare_face": "each element's outermost atom lies at a depth of 0.0 Å for B and 0.0 Å for Y", "note": "The lattice lengths are the unstrained crystal's, and the bare levels the strained film's.", "bare_work_function_eV": 3.87}, "fit": "2 cells of YB₄(100) on 1 of Bi₂O₂S(021), with [001] along [100], in 54.9 Å² and 150 atoms; the film is strained by −0.1% and −3.6% in the plane and +0.4% along its normal", "values": {"electron_barrier_eV": null, "hole_barrier_eV": null, "work_of_separation_J_per_m2": 2.32, "shortest_distance_across_A": 1.42, "interface_dipole_eV": null}, "standard_errors": {"electron_barrier_eV": null, "hole_barrier_eV": null, "interface_dipole_eV": null}, "definitions": {"electron_barrier_eV": "The substrate's conduction edge less the Fermi level.", "hole_barrier_eV": "The Fermi level less the substrate's valence edge.", "work_of_separation_J_per_m2": "The energy to part the interface into two relaxed slabs, with the film still strained.", "shortest_distance_across_A": "The shortest distance between an atom of the substrate and one of the film.", "interface_dipole_eV": "How far joining raises the film's levels against the substrate's, from where a common vacuum level puts them.", "standard_errors": "Rough allowances for tied endings, a field in a slab, charge in r²SCAN's bands or a semimetal's gap on the k-mesh. They aren't statistical, and leave out the method's own error."}, "search": ["the learned potential PET-MAD, with D3's dispersion, relaxed 32 placings, and has a work of separation of 2.39 J/m² for this one", "Bi₂O₂S ends, before relaxing and in one cell of its face, in Bi, O₂S at 0.7 Å, Bi₂ at 1.5 Å, O₂S at 2.3 Å (the cut goes through a plane of Bi₂, and leaves it partly filled, with Bi)", "YB₄ ends, before relaxing and in one cell of its face, in YB, B at 0.7 Å, B₃ at 1.2 Å, B at 1.6 Å"], "other_endings": [], "bonding": "shortest distance across 1.42 Å (B–O, the film's atom first); contacts within 1.17 times their covalent radii and 0.7 Å of both atoms' shortest: B–O 1.8 per nm² at 1.42 Å, B–S 1.8 per nm² at 1.85 Å, B–Bi 3.6 per nm² at 2.56–2.66 Å, Y–S 1.8 per nm² at 2.76 Å, Y–Bi 1.8 per nm² at 3.31 Å", "structure": {"cell_A": [[3.871, 0.0, 0.0], [0.0, 14.176, 0.0], [0.0, 0.0, 50.4]], "symbols": "Bi O S O Bi Bi O S O Bi Bi O S O Bi Bi O S O Bi Bi O S O Bi Bi O S O Bi Bi O S O Bi Bi O S O Bi Bi O S O Bi Bi O S O Bi Bi O S O Bi Bi O S O Bi Bi O S O Bi Bi O S O Bi Y B B B B B B B B Y Y B B B B B B B B Y Y B B B B B B B B Y Y B B B B B B B B Y Y B B B B B B B B Y Y B B B B B B B B Y Y B B B B B B B B Y Y B B B B B B B B Y", "substrate_atoms": 70, "positions_from_the_learned_potential_A": [[0.03, 5.68, 6.71], [2.13, 4.41, 7.11], [2.17, 7.66, 7.34], [1.7, 11.39, 7.42], [3.38, 10.32, 8.12], [1.69, 13.44, 8.32], [3.65, 12.47, 8.94], [0.04, 1.79, 9.02], [0.18, 5.29, 8.82], [2.15, 3.99, 9.22], [0.27, 7.28, 9.91], [2.17, 6.3, 10.58], [2.08, 9.87, 10.49], [1.72, 13.4, 10.51], [3.58, 12.42, 11.28], [1.51, 1.49, 11.49], [3.65, 0.26, 12.17], [0.0, 3.8, 12.18], [0.22, 7.33, 12.18], [2.25, 6.27, 12.86], [0.31, 9.45, 13.1], [2.16, 8.39, 13.78], [1.94, 11.92, 13.79], [1.71, 1.28, 13.79], [3.56, 0.22, 14.48], [1.62, 3.4, 14.71], [3.65, 2.34, 15.4], [0.0, 5.87, 15.4], [0.22, 9.41, 15.41], [2.25, 8.35, 16.09], [0.31, 11.53, 16.33], [2.16, 10.46, 17.01], [1.94, 14.0, 17.01], [1.71, 3.36, 17.02], [3.56, 2.3, 17.7], [1.62, 5.48, 17.94], [3.65, 4.41, 18.62], [0.0, 7.95, 18.63], [0.22, 11.49, 18.63], [2.25, 10.42, 19.32], [0.31, 13.6, 19.55], [2.16, 12.54, 20.23], [1.94, 1.9, 20.24], [1.71, 5.43, 20.25], [3.56, 4.37, 20.93], [1.62, 7.55, 21.16], [3.65, 6.49, 21.85], [0.0, 10.03, 21.85], [0.22, 13.56, 21.86], [2.25, 12.5, 22.54], [0.31, 1.5, 22.78], [2.15, 0.47, 23.54], [1.89, 3.98, 23.4], [1.7, 7.4, 23.5], [3.63, 6.41, 24.07], [1.68, 9.46, 24.61], [3.63, 8.41, 25.05], [0.25, 12.35, 25.01], [0.2, 1.48, 25.15], [2.13, 0.44, 25.76], [0.2, 3.55, 26.04], [2.11, 2.59, 26.61], [1.68, 6.3, 27.67], [1.62, 9.65, 26.79], [3.56, 8.13, 27.98], [0.61, 11.47, 27.45], [3.67, 11.62, 29.96], [3.74, 0.22, 28.78], [0.17, 3.69, 28.2], [2.2, 2.94, 29.13], [1.68, 9.45, 43.69], [3.62, 11.26, 43.69], [3.61, 0.39, 42.91], [3.62, 12.89, 42.86], [2.47, 11.66, 42.5], [0.89, 11.67, 42.5], [3.62, 10.41, 42.11], [3.62, 8.73, 41.81], [3.62, 11.91, 41.2], [1.68, 13.86, 41.18], [1.68, 10.39, 40.2], [3.62, 8.39, 40.11], [3.62, 12.3, 39.53], [3.62, 13.97, 39.16], [0.9, 8.12, 38.88], [2.47, 8.13, 38.88], [3.62, 9.37, 38.6], [3.62, 11.05, 38.26], [3.62, 0.78, 37.63], [1.68, 12.97, 37.58], [1.68, 9.43, 36.63], [3.62, 11.41, 36.58], [3.62, 0.41, 35.95], [3.62, 12.92, 35.61], [2.47, 11.67, 35.34], [0.9, 11.67, 35.34], [3.62, 10.42, 35.06], [3.62, 8.75, 34.68], [3.63, 11.94, 34.11], [1.7, 13.9, 34.01], [1.69, 10.33, 33.12], [3.61, 8.4, 32.99], [3.64, 12.29, 32.45], [3.65, 13.95, 32.05], [0.88, 8.15, 31.72], [2.45, 8.16, 31.72], [3.61, 9.38, 31.48], [3.65, 11.08, 31.24], [3.67, 0.75, 30.54], [1.76, 12.89, 30.36], [1.68, 2.36, 43.69], [3.62, 4.17, 43.69], [3.61, 7.48, 42.91], [3.62, 5.81, 42.86], [2.47, 4.58, 42.5], [0.89, 4.58, 42.5], [3.62, 3.33, 42.11], [3.62, 1.65, 41.81], [3.62, 4.82, 41.2], [1.68, 6.77, 41.18], [1.68, 3.3, 40.2], [3.62, 1.31, 40.11], [3.62, 5.21, 39.53], [3.62, 6.88, 39.16], [0.9, 1.04, 38.88], [2.47, 1.04, 38.88], [3.62, 2.28, 38.6], [3.62, 3.96, 38.26], [3.62, 7.87, 37.63], [1.68, 5.88, 37.58], [1.68, 2.34, 36.63], [3.62, 4.32, 36.58], [3.62, 7.5, 35.95], [3.62, 5.83, 35.6], [2.47, 4.59, 35.32], [0.9, 4.59, 35.32], [3.62, 3.34, 35.03], [3.62, 1.66, 34.67], [3.62, 4.88, 34.07], [1.68, 6.83, 33.99], [1.67, 3.28, 33.03], [3.64, 1.28, 32.99], [3.58, 5.22, 32.35], [3.6, 6.9, 32.0], [0.93, 1.03, 31.74], [2.5, 1.01, 31.73], [3.65, 2.27, 31.45], [3.51, 3.96, 31.25], [3.6, 7.9, 30.49], [1.65, 5.96, 30.42]], "relaxed_positions_A": [[0.03, 5.68, 6.71], [2.13, 4.41, 7.11], [2.17, 7.66, 7.34], [1.7, 11.39, 7.42], [3.38, 10.32, 8.12], [1.69, 13.44, 8.32], [3.65, 12.47, 8.94], [0.04, 1.79, 9.02], [0.18, 5.29, 8.82], [2.15, 3.99, 9.22], [0.27, 7.28, 9.91], [2.17, 6.3, 10.58], [2.08, 9.87, 10.49], [1.72, 13.4, 10.51], [3.58, 12.42, 11.28], [1.51, 1.49, 11.49], [3.65, 0.26, 12.17], [0.0, 3.8, 12.18], [0.22, 7.33, 12.18], [2.25, 6.27, 12.86], [0.31, 9.45, 13.1], [2.16, 8.39, 13.78], [1.94, 11.92, 13.79], [1.71, 1.28, 13.79], [3.56, 0.22, 14.48], [1.62, 3.4, 14.71], [3.65, 2.34, 15.4], [0.0, 5.87, 15.4], [0.22, 9.41, 15.41], [2.25, 8.35, 16.09], [0.31, 11.53, 16.33], [2.16, 10.46, 17.01], [1.94, 14.0, 17.01], [1.71, 3.36, 17.02], [3.56, 2.3, 17.7], [1.62, 5.48, 17.94], [3.65, 4.41, 18.62], [0.0, 7.95, 18.63], [0.22, 11.49, 18.63], [2.25, 10.42, 19.32], [0.31, 13.6, 19.55], [2.16, 12.54, 20.23], [1.94, 1.9, 20.24], [1.71, 5.43, 20.25], [3.56, 4.37, 20.93], [1.62, 7.55, 21.16], [3.65, 6.49, 21.85], [0.0, 10.03, 21.85], [0.22, 13.56, 21.86], [2.25, 12.5, 22.54], [0.31, 1.5, 22.78], [2.13, 0.46, 23.52], [1.87, 3.99, 23.35], [1.72, 7.4, 23.49], [3.64, 6.41, 24.06], [1.7, 9.47, 24.63], [3.65, 8.4, 25.02], [0.18, 12.3, 25.02], [0.18, 1.43, 25.13], [2.11, 0.4, 25.76], [0.18, 3.51, 26.03], [2.1, 2.55, 26.56], [1.73, 6.19, 27.68], [1.66, 9.56, 26.81], [3.61, 8.07, 27.9], [0.52, 11.34, 27.48], [3.71, 11.65, 29.92], [3.77, 0.25, 28.73], [0.17, 3.64, 28.16], [2.22, 2.99, 29.14], [1.69, 9.47, 43.67], [3.62, 11.27, 43.67], [3.62, 0.41, 42.89], [3.62, 12.91, 42.84], [2.48, 11.68, 42.47], [0.89, 11.68, 42.48], [3.62, 10.43, 42.09], [3.62, 8.75, 41.79], [3.62, 11.93, 41.18], [1.69, 13.87, 41.16], [1.69, 10.4, 40.18], [3.62, 8.41, 40.09], [3.62, 12.32, 39.51], [3.62, 13.99, 39.13], [0.9, 8.14, 38.86], [2.47, 8.14, 38.86], [3.62, 9.39, 38.58], [3.62, 11.06, 38.24], [3.62, 0.79, 37.61], [1.69, 12.98, 37.56], [1.69, 9.44, 36.61], [3.62, 11.42, 36.56], [3.62, 0.43, 35.92], [3.63, 12.93, 35.59], [2.48, 11.68, 35.32], [0.9, 11.68, 35.32], [3.62, 10.44, 35.04], [3.62, 8.75, 34.67], [3.63, 11.97, 34.08], [1.7, 13.9, 34.0], [1.69, 10.36, 33.1], [3.61, 8.42, 32.97], [3.65, 12.32, 32.42], [3.66, 13.98, 32.0], [0.89, 8.18, 31.69], [2.46, 8.19, 31.69], [3.62, 9.42, 31.44], [3.67, 11.1, 31.23], [3.67, 0.79, 30.49], [1.78, 12.89, 30.26], [1.69, 2.38, 43.67], [3.62, 4.19, 43.67], [3.62, 7.5, 42.89], [3.62, 5.82, 42.84], [2.48, 4.59, 42.47], [0.89, 4.59, 42.48], [3.62, 3.34, 42.09], [3.62, 1.66, 41.79], [3.62, 4.84, 41.18], [1.69, 6.78, 41.16], [1.69, 3.31, 40.18], [3.62, 1.32, 40.09], [3.62, 5.23, 39.51], [3.62, 6.9, 39.13], [0.9, 1.05, 38.86], [2.47, 1.05, 38.86], [3.62, 2.3, 38.58], [3.62, 3.97, 38.24], [3.62, 7.88, 37.61], [1.69, 5.9, 37.56], [1.69, 2.35, 36.61], [3.62, 4.34, 36.56], [3.62, 7.52, 35.92], [3.62, 5.85, 35.58], [2.47, 4.6, 35.3], [0.9, 4.6, 35.3], [3.62, 3.35, 35.02], [3.62, 1.66, 34.66], [3.62, 4.9, 34.06], [1.68, 6.83, 33.99], [1.68, 3.3, 33.04], [3.64, 1.3, 32.96], [3.58, 5.25, 32.36], [3.61, 6.93, 31.99], [0.93, 1.07, 31.7], [2.5, 1.05, 31.7], [3.64, 2.32, 31.45], [3.54, 4.0, 31.22], [3.61, 7.92, 30.46], [1.66, 5.98, 30.42]], "largest_force_eV_per_A": 0.052}, "notes_on_the_results": {"warnings": ["Bi₂O₂S's bare levels, and so the dipole, are those of its partly filled plane, and may be far from a real surface's. So may the line-up, where the crystals hardly bond.", "The Fermi level has reached r²SCAN's own conduction band, whose carriers hold it back, so the barriers are less sure. The edges are read just behind the relaxed atoms.", "The joined cell has rearranged, moving an atom of O in Bi₂O₂S by 1.9 Å, and another search could end elsewhere.", "The crystals have begun to react or mix, and the values include that. These atoms have lost at least half of their shortest bonds to their own crystal, and are bonded to the other: 1 O of Bi₂O₂S (from Bi to B).", "The comparison with measurements had no search of the whole zone, and took every spin–orbit shift from r²SCAN, so it doesn't test how the edges of Bi₂O₂S are found here."], "why_null": "Values of electron_barrier_eV, hole_barrier_eV and interface_dipole_eV that aren't known to be sound are left out."}, "run_times": ["structure search with the learned potential PET-MAD and D3 (150 atoms): 464 s on 16 vCPUs (AMD EPYC).", "r²SCAN+rVV10 potentials and edges of a bulk crystal in our DFT code (10 atoms): 5 s on 16 vCPUs (AMD EPYC).", "HSE06 band edges of a bulk crystal in our DFT code (10 atoms): 12 s on 16 vCPUs (AMD EPYC).", "r²SCAN+rVV10 relaxation of a slab in our DFT code, 3 runs (70 to 150 atoms): 104 to 422 s each on 16 vCPUs (AMD EPYC, Intel Xeon).", "r²SCAN+rVV10 single point of a slab in our DFT code, 3 runs (70 to 150 atoms): 33 to 285 s each on 16 vCPUs (AMD EPYC, Intel Xeon).", "HSE06 band edges of Bi₂O₂S, at listed points and over the zone, in our DFT code (10 atoms): 16 s on 16 vCPUs (AMD EPYC).", "HSE06 band edges of Bi₂O₂S over the zone, without and with spin–orbit coupling, each started from r²SCAN, in our DFT code (10 atoms): 203 s on 16 vCPUs (Intel Xeon)."]}